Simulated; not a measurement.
{"formula": "K3LuAs2", "space_group": "Ibam", "property": "band gap", "method": {"name": "HSE06, without phonons or spin–orbit coupling, but for the values that name the coupling", "program": "dft", "known_error": "In our tests on 150 semiconductors to which it gave 1 to 4 eV, HSE06 missed the measured gap by 0.3 eV on average, and was up to about 1 eV too narrow in ionic ones."}, "values": {"band_gap_eV": 1.51, "gap_type": "direct", "valence_top_at": "Γ", "conduction_bottom_at": "Γ", "least_direct_gap_eV": 1.51, "band_gap_with_spin_orbit_eV": 1.5}, "structure": {"cell": {"a": 7.851, "b": 15.133, "c": 7.012}, "sites": [["K", "4a", 0, 0, 0.25], ["K", "8j", 0.2106, 0.3102, 0], ["Lu", "4b", 0.5, 0, 0.25], ["As", "8j", 0.1936, 0.5989, 0]], "relaxed_in": "r²SCAN+rVV10", "starting_structure": "a guess, made by putting other elements into another crystal's structure, and relaxing or resizing it with learned potentials"}, "ground_state": {"method": "r²SCAN+rVV10", "program": "dft", "energy_above_hull_meV_per_atom": 13, "band_gap_eV": 1.25, "magnetic_order": "none"}, "notes_on_the_results": {"notes": ["The gap with spin–orbit coupling is HSE06's, less the 0.01 eV that the coupling takes from the gap in r²SCAN on this structure."]}, "run_times": {"this_property": ["HSE06 single point with band energies (12 atoms, 48 k-points, bands at 1 k-point): 27 s on 16 vCPUs (AMD EPYC).", "r²SCAN single point, 2 runs (12 atoms): 10 s (32 k-points) and 16 s (96 k-points) on 4 vCPUs (AMD EPYC).", "r²SCAN single point with band energies, 2 runs (12 atoms, 32 k-points): 12 s (bands at 4 k-points) and 16 s (bands at 30 k-points) on 4 vCPUs (AMD EPYC).", "r²SCAN+SOC single point with band energies (12 atoms, 32 k-points, with a search for the band edges over many further k-points): 22 s on 16 vCPUs (AMD EPYC).", "Together these used 17 vCPU-minutes.", "Of these, the runs added for a study of the band edges with spin–orbit coupling (methods run: r²SCAN, r²SCAN+SOC) used 9.5 vCPU-minutes.", "A calculation may also rest on runs that weren't added for it."]}}